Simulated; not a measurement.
{"step": "SiH3SiH2* → SiH3* + SiH2*", "face": "C49-TiSi₂(021)", "method": "r²SCAN+rVV10 single points in two plane-wave PAW programs, our DFT code and VASP 6.6.1 (at 600 eV, mostly on its GW or hard potentials, with real-space projectors and from a rough start in RPBE), on a saddle and the minima on its two sides, as rev-vdW-DF2 made them from a learned potential's path. They share the slab of 90 atoms, the k-mesh and the smearing. Both values are without spin, so that they can be compared. rev-vdW-DF2 found no moment at the saddle, though r²SCAN may have a lower, magnetic state. The minima needn't be the lowest states of the reactants and products, and a star marks what is adsorbed. This tests the programs, and says nothing of the functional's own error.", "bonded": {"before": "Si to 2 Si and 2 Ti; H to 1 Ti (×2); Si to 2 Si and 1 Ti", "top": "Si to 1 Si and 2 Ti; H to 1 Ti (×2); Si to 2 Si and 1 Ti", "after": "Si to 1 Si and 2 Ti; H to 1 Ti (×2); Si to 1 Si and 1 Ti"}, "top_above_the_minimum_before_it_eV": {"our DFT code": -0.003, "VASP": -0.003, "difference": "0.000 eV, of values near zero"}, "top_above_the_minimum_after_it_eV": {"our DFT code": 0.421, "VASP": 0.431, "difference": "0.010 eV, 2.3% of their mean size"}, "run_times": ["r²SCAN+rVV10 single point on a slab in our DFT code, with a search for lower electronic states, 3 runs (97 atoms): 114 to 264 s each on 16 vCPUs (AMD EPYC, Intel Xeon)."]}